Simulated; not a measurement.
{"series": "Core-level shifts of the host's atoms around native defects in zircon, ZrSiO₄", "what_changes": "the defect, its site and its charge", "about": "These values are gathered from the members' own records, and the series may have further members that aren't given here. A pair of members is compared in the methods that have both. The methods disagree on it if two put it in opposite orders, each by more than any stated margin, and it's otherwise too close to tell if one is within that margin. Signs are counted likewise. A percentage is null where the mean size is within the margin. Agreement between methods doesn't show that they're right.", "quantities": [{"quantity": "the O 1s shift of any O that is bonded to H, or else of the defect's own O, or else of the one whose bonds it changes most, or if our count of bonds finds none, of the one within 5.5 Å that has the largest initial-state shift, against its own site in the perfect crystal (or, if it's on none, the mean of the sites), in eV", "methods_and_checks": ["Each is a ΔSCF shift in VASP, with a whole core hole, on r²SCAN's structure in a cell of 180 sites, and is positive for a higher binding energy. A small v is a vacancy. This method missed its lab check: r²SCAN's shifts of hosts' atoms were a mean 56% off those measured for the same bonds at surfaces, at interfaces and in films, mostly too large at charged defects and too small at neutral ones, and its shifts of guests were 89% off. That of Si–H in silicon had the wrong sign, and no metal's line was checked."], "members": [{"member": "v_O(+2)", "note": "The O is on or near a site of its own, 4.2 Å from the nearest part of the defect, and has 2 Si at 1.65 to 1.75 Å and 1 Zr at 2.33 Å.", "r²SCAN": 1.79, "HSE06": 1.8, "PBEsol": 1.68}, {"member": "v_O(0)", "note": "The O is on or near a site of its own, 2.4 Å from the nearest part of the defect, and has 1 Si at 1.65 Å and 2 Zr at 2.14 to 2.24 Å. It was chosen for its initial-state shift. Another O's initial-state shift in r²SCAN is the other way, -0.20 eV against this one's +0.29.", "r²SCAN": 0.2, "HSE06": 0.21, "PBEsol": 0.19}, {"member": "v_O–v_O(-2)", "note": "The O is on or near a site of its own, 4.3 Å from the nearest part of the defect, and has 1 Si at 1.59 Å and 1 Zr at 2.02 Å.", "r²SCAN": -1.23, "HSE06": -1.31, "PBEsol": -1.2}, {"member": "v_O–v_O(0)", "note": "The O is on or near a site of its own, 2.4 Å from the nearest part of the defect, and has 1 Si at 1.64 Å and 2 Zr at 2.14 to 2.21 Å. It was chosen for its initial-state shift. Another O's initial-state shift in r²SCAN is the other way, -0.15 eV against this one's +0.24.", "r²SCAN": 0.11, "HSE06": 0.11, "PBEsol": 0.11}, {"member": "v_O–v_Si(-2)", "note": "The O is on or near a site of its own, 1.8 Å from the nearest part of the defect, and has 2 Zr at 1.97 to 1.98 Å.", "r²SCAN": -2.36, "HSE06": -2.44, "PBEsol": -2.25}, {"member": "v_O–v_Zr(-2)", "note": "The O is on or near a site of its own, 4.2 Å from the nearest part of the defect, and has 2 Si at 1.65 to 1.76 Å and 1 Zr at 2.35 Å. Another O shifts the other way, by -1.82 eV in r²SCAN.", "r²SCAN": 1.04, "HSE06": 1.04, "PBEsol": 0.92}, {"member": "v_O–v_Zr(0)", "note": "The O is on or near a site of its own, 1.9 Å from the nearest part of the defect, and has 1 O at 1.49 Å and 1 Si at 1.70 Å. Another O's initial-state shift in r²SCAN is the other way, -1.42 eV against this one's +2.01. With the hole the lowest empty level lies only 0.14 eV in r²SCAN and 0.11 eV in PBEsol above the highest filled one, at this k-point. So some charge may have fallen towards that hole, or another final state may lie close by, and this shift is less sure.", "r²SCAN": 1.9, "HSE06": 2.15, "PBEsol": 1.73}, {"member": "v_Si(-4)", "note": "The O is on or near a site of its own, 1.8 Å from the nearest part of the defect, and has 2 Zr at 1.90 to 2.01 Å.", "r²SCAN": -3.27, "HSE06": -3.37, "PBEsol": -3.12}, {"member": "v_Zr(-2)", "note": "The O is on or near a site of its own, 1.9 Å from the nearest part of the defect, and has 1 O at 1.49 Å and 1 Si at 1.70 Å. Another O's initial-state shift in r²SCAN is the other way, -1.87 eV against this one's +1.60. With the hole the lowest empty level lies only 0.11 eV in r²SCAN and 0.04 eV in PBEsol above the highest filled one, at this k-point. So some charge may have fallen towards that hole, or another final state may lie close by, and this shift is less sure.", "r²SCAN": 1.47, "HSE06": 1.74, "PBEsol": 1.29}, {"member": "v_Zr(-4)", "note": "The O is on or near a site of its own, 2.2 Å from the nearest part of the defect, and has 1 Si at 1.59 Å and 1 Zr at 2.06 Å.", "r²SCAN": -2.22, "HSE06": -2.28, "PBEsol": -2.16}], "agreement": {"margin": 0.1, "all methods": {"on_each_member's_sign": {"agree": 10, "disagree": 0}, "on_each_pair's_order": {"agree": 41, "disagree": 0, "too_close_to_tell": 4}}, "HSE06 against r²SCAN": {"on_each_member's_sign": {"agree": 10, "disagree": 0}, "on_each_pair's_order": {"agree": 43, "disagree": 0, "too_close_to_tell": 2}, "mean_difference": 0.022, "mean_absolute_difference_as_percent_of_the_mean_size": 5.5, "mean_absolute_difference_in_changes_between_members_as_percent_of_their_mean_size": 6.2}, "PBEsol against r²SCAN": {"on_each_member's_sign": {"agree": 10, "disagree": 0}, "on_each_pair's_order": {"agree": 42, "disagree": 0, "too_close_to_tell": 3}, "mean_difference": -0.024, "mean_absolute_difference_as_percent_of_the_mean_size": 6.0, "mean_absolute_difference_in_changes_between_members_as_percent_of_their_mean_size": 6.2}}}, {"quantity": "the Zr 3d shift of the defect's own Zr, or else of the one whose bonds it changes most, or if our count of bonds finds none, of the one within 5.5 Å that has the largest initial-state shift, against its own site in the perfect crystal (or, if it's on none, the mean of the sites), in eV", "methods_and_checks": ["Each is a ΔSCF shift in VASP, with a whole core hole, on r²SCAN's structure in a cell of 180 sites, and is positive for a higher binding energy. A small v is a vacancy. This method missed its lab check: r²SCAN's shifts of hosts' atoms were a mean 56% off those measured for the same bonds at surfaces, at interfaces and in films, mostly too large at charged defects and too small at neutral ones, and its shifts of guests were 89% off. That of Si–H in silicon had the wrong sign, and no metal's line was checked."], "members": [{"member": "v_O(+2)", "note": "The Zr is on or near a site of its own, 2.3 Å from the nearest part of the defect, and has 7 O at 2.01 to 2.29 Å.", "r²SCAN": 0.74, "HSE06": 0.77, "PBEsol": 0.74}, {"member": "v_O(0)", "note": "The Zr is on or near a site of its own, 2.3 Å from the nearest part of the defect, and has 7 O at 2.11 to 2.28 Å.", "r²SCAN": -0.51, "HSE06": -0.53, "PBEsol": -0.48}, {"member": "v_O–v_O(-2)", "note": "The Zr is on or near a site of its own, 1.7 Å from the nearest part of the defect, and has 5 O at 2.14 to 2.52 Å and 1 Si at 2.69 Å. With the hole the lowest empty level lies only 0.15 eV in PBEsol above the highest filled one, at this k-point, and the far atoms feel only part of the charge that they do of a hole in the perfect crystal (68% in r²SCAN and 69% in PBEsol). So some charge may have fallen towards that hole, or another final state may lie close by, and this shift is less sure.", "r²SCAN": -3.33, "HSE06": -3.73, "PBEsol": -2.95}, {"member": "v_O–v_O(0)", "note": "The Zr is on or near a site of its own, 2.2 Å from the nearest part of the defect, and has 6 O at 2.12 to 2.32 Å.", "r²SCAN": -1.51, "HSE06": -1.7, "PBEsol": -1.35}, {"member": "v_O–v_Si(-2)", "note": "The Zr is on or near a site of its own, 2.4 Å from the nearest part of the defect, and has 7 O at 1.97 to 2.31 Å.", "r²SCAN": -0.94, "HSE06": -0.96, "PBEsol": -0.88}, {"member": "v_O–v_Zr(-2)", "note": "The Zr is on or near a site of its own, 2.3 Å from the nearest part of the defect, and has 7 O at 1.98 to 2.44 Å.", "r²SCAN": -0.38, "HSE06": -0.37, "PBEsol": -0.36}, {"member": "v_O–v_Zr(0)", "note": "The Zr is on or near a site of its own, 3.7 Å from the nearest part of the defect, and has 7 O at 1.97 to 2.24 Å.", "r²SCAN": -0.31, "HSE06": -0.32, "PBEsol": -0.27}, {"member": "v_Si(-4)", "note": "The Zr is on or near a site of its own, 2.7 Å from the nearest part of the defect, and has 8 O at 2.01 to 2.60 Å. It was chosen for its initial-state shift.", "r²SCAN": -1.86, "HSE06": -1.93, "PBEsol": -1.78}, {"member": "v_Zr(-2)", "note": "The Zr is on or near a site of its own, 3.6 Å from the nearest part of the defect, and has 7 O at 1.96 to 2.24 Å.", "r²SCAN": -0.69, "HSE06": -0.7, "PBEsol": -0.66}, {"member": "v_Zr(-4)", "note": "The Zr is on or near a site of its own, 3.5 Å from the nearest part of the defect, and has 8 O at 1.97 to 2.45 Å. It was chosen for its initial-state shift.", "r²SCAN": -1.41, "HSE06": -1.44, "PBEsol": -1.36}], "agreement": {"margin": 0.1, "all methods": {"on_each_member's_sign": {"agree": 10, "disagree": 0}, "on_each_pair's_order": {"agree": 43, "disagree": 0, "too_close_to_tell": 2}}, "HSE06 against r²SCAN": {"on_each_member's_sign": {"agree": 10, "disagree": 0}, "on_each_pair's_order": {"agree": 43, "disagree": 0, "too_close_to_tell": 2}, "mean_difference": -0.071, "mean_absolute_difference_as_percent_of_the_mean_size": 6.8, "mean_absolute_difference_in_changes_between_members_as_percent_of_their_mean_size": 10.0}, "PBEsol against r²SCAN": {"on_each_member's_sign": {"agree": 10, "disagree": 0}, "on_each_pair's_order": {"agree": 43, "disagree": 0, "too_close_to_tell": 2}, "mean_difference": 0.085, "mean_absolute_difference_as_percent_of_the_mean_size": 7.3, "mean_absolute_difference_in_changes_between_members_as_percent_of_their_mean_size": 8.5}}}, {"quantity": "the Si 2p shift of the defect's own Si, or else of the one whose bonds it changes most, or if our count of bonds finds none, of the one within 5.5 Å that has the largest initial-state shift, against its own site in the perfect crystal (or, if it's on none, the mean of the sites), in eV", "methods_and_checks": ["Each is a ΔSCF shift in VASP, with a whole core hole, on r²SCAN's structure in a cell of 180 sites, and is positive for a higher binding energy. A small v is a vacancy. This method missed its lab check: r²SCAN's shifts of hosts' atoms were a mean 56% off those measured for the same bonds at surfaces, at interfaces and in films, mostly too large at charged defects and too small at neutral ones, and its shifts of guests were 89% off. That of Si–H in silicon had the wrong sign, and no metal's line was checked. In our tests on a few gas molecules, the frozen core of this PAW file for Si made Si 2p shifts about 10% larger than all-electron ΔSCF's in PySCF with bonds to F or Cl, and about 20% with bonds to O."], "members": [{"member": "v_O(+2)", "note": "The Si is on or near a site of its own, 2.5 Å from the nearest part of the defect, and has 4 O at 1.60 to 1.75 Å. It was chosen for its initial-state shift.", "r²SCAN": 0.93, "HSE06": 0.96, "PBEsol": 0.88}, {"member": "v_O(0)", "note": "The Si is on or near a site of its own, 1.4 Å from the nearest part of the defect, and has 3 O at 1.67 to 1.68 Å.", "r²SCAN": -1.19, "HSE06": -1.15, "PBEsol": -1.0}, {"member": "v_O–v_O(-2)", "note": "The Si is on or near a site of its own, 1.3 Å from the nearest part of the defect, and has 3 O at 1.70 to 1.71 Å.", "r²SCAN": -2.02, "HSE06": -2.02, "PBEsol": -1.82}, {"member": "v_O–v_O(0)", "note": "The Si is on or near a site of its own, 1.5 Å from the nearest part of the defect, and has 2 O at 1.69 Å.", "r²SCAN": -1.91, "HSE06": -1.84, "PBEsol": -1.59}, {"member": "v_Si(-4)", "note": "The Si is on or near a site of its own, 3.6 Å from the nearest part of the defect, and has 4 O at 1.62 to 1.63 Å. It was chosen for its initial-state shift.", "r²SCAN": -0.98, "HSE06": -1.0, "PBEsol": -0.96}, {"member": "v_Zr(-4)", "note": "The Si is on or near a site of its own, 3.0 Å from the nearest part of the defect, and has 4 O at 1.58 to 1.66 Å. It was chosen for its initial-state shift.", "r²SCAN": -1.5, "HSE06": -1.55, "PBEsol": -1.45}], "agreement": {"margin": 0.1, "all methods": {"on_each_member's_sign": {"agree": 6, "disagree": 0}, "on_each_pair's_order": {"agree": 14, "disagree": 0, "too_close_to_tell": 1}}, "HSE06 against r²SCAN": {"on_each_member's_sign": {"agree": 6, "disagree": 0}, "on_each_pair's_order": {"agree": 15, "disagree": 0}, "mean_difference": 0.0117, "mean_absolute_difference_as_percent_of_the_mean_size": 2.5, "mean_absolute_difference_in_changes_between_members_as_percent_of_their_mean_size": 4.5}, "PBEsol against r²SCAN": {"on_each_member's_sign": {"agree": 6, "disagree": 0}, "on_each_pair's_order": {"agree": 14, "disagree": 0, "too_close_to_tell": 1}, "mean_difference": 0.122, "mean_absolute_difference_as_percent_of_the_mean_size": 9.7, "mean_absolute_difference_in_changes_between_members_as_percent_of_their_mean_size": 14.2}}}]}